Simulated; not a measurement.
{"material": "amorphous As₃₃Si₁₆Ge₅Te₄₆", "family": "chalcogenide glasses", "design": {"Ge": 5, "As": 33, "Sb": 0, "Si": 16, "Ga": 0, "chalcogens": {"Te": 100}}, "nominal_atomic_percent": {"As": 33, "Si": 16, "Ge": 5, "Te": 46.0}, "method": "One small cell of this glass, which a learned potential quenched from the melt. r²SCAN-D3 in the DFT code relaxed the atoms without spin, in a cell whose volume the potential had set, and HSE06 was run on the result. A gap lies between a cell's highest filled and lowest empty levels at Γ. The gap without tail states leaves about four orbitals per hundred atoms out of each band. The formation energy is from the elements' crystals, with no correction. The quench is many orders of magnitude faster than any real melt's, and the glass has no hydrogen or pores, so a deposited film may be denser or lighter. This composition may crystallise or unmix when it is really melted. In tests r²SCAN-D3 lowered the potential's resting cells by 20 to 75 meV/atom, so the potential's structures are approximate.", "check_against_measurements": "None of these values has been checked against measurements.", "atoms_in_the_cell": {"As": 26, "Ge": 4, "Si": 13, "Te": 36}, "shows_crystalline_order": false, "formation_energy_ev_per_atom": 0.071, "r2scan_gap_ev": 0.597, "r2scan_gap_without_tail_states_ev": 1.077, "hse06_gap_ev": 0.933, "hse06_gap_without_tail_states_ev": 1.446, "relaxation": {"converged": true, "steps": 18, "energy_change_ev": -2.166, "largest_force_left_ev_per_angstrom": 0.042}, "structure_from_the_learned_potential": {"cubic_cell_side_angstrom": 13.625, "positions_angstrom": {"As": [[13.505, 1.028, 9.343], [8.757, 11.421, 3.439], [3.853, 9.71, 0.477], [6.251, 12.266, 12.011], [11.018, 12.28, 7.145], [13.364, 6.174, 11.254], [6.26, 0.65, 4.17], [10.385, 1.537, 4.559], [1.872, 2.997, 1.64], [11.178, 6.662, 2.891], [5.318, 1.379, 9.74], [12.249, 11.83, 5.026], [12.362, 2.429, 7.655], [1.593, 7.742, 8.463], [9.912, 2.86, 1.65], [3.476, 7.23, 9.995], [2.494, 3.546, 11.429], [0.043, 8.452, 10.291], [12.236, 2.113, 2.08], [8.089, 6.075, 0.681], [12.982, 5.52, 1.655], [2.9, 10.087, 11.835], [1.114, 7.025, 2.529], [5.648, 11.454, 0.646], [6.466, 4.333, 11.894], [5.513, 3.745, 0.503]], "Ge": [[10.625, 8.978, 1.215], [4.681, 3.663, 10.354], [2.981, 12.408, 9.064], [8.043, 2.043, 5.134]], "Si": [[5.226, 1.4, 0.395], [5.131, 10.416, 11.034], [12.638, 6.932, 13.382], [4.658, 0.409, 11.863], [10.616, 12.958, 3.694], [11.956, 6.054, 8.088], [3.242, 4.033, 0.013], [10.654, 0.975, 6.846], [2.082, 5.9, 11.455], [9.457, 5.106, 2.392], [8.766, 6.081, 6.217], [7.278, 9.752, 0.178], [12.916, 12.45, 8.574]], "Te": [[0.478, 2.33, 5.666], [0.736, 13.505, 4.485], [7.303, 0.518, 1.737], [4.103, 11.189, 4.015], [8.062, 5.504, 8.595], [4.505, 6.983, 4.307], [3.239, 0.77, 1.871], [11.585, 8.482, 8.702], [10.076, 9.579, 4.826], [3.198, 1.22, 8.16], [7.384, 8.139, 2.119], [7.676, 4.642, 4.322], [0.751, 5.257, 8.099], [7.29, 12.205, 5.445], [9.429, 11.007, 13.467], [10.104, 7.179, 12.829], [2.241, 5.436, 4.26], [11.599, 13.273, 1.4], [6.664, 8.483, 11.668], [13.18, 9.316, 0.323], [8.392, 1.654, 7.694], [10.504, 4.596, 9.55], [3.391, 9.095, 5.674], [2.802, 6.544, 0.218], [7.816, 2.096, 11.659], [11.985, 11.587, 10.758], [2.354, 12.767, 11.755], [7.844, 8.427, 6.027], [5.17, 10.986, 8.601], [1.197, 11.102, 7.653], [2.1, 10.782, 2.105], [11.223, 5.636, 5.701], [4.487, 5.368, 8.413], [0.033, 2.36, 13.488], [11.45, 0.695, 10.974], [10.094, 3.413, 12.742]]}}, "structure_relaxed_by_dft": {"cubic_cell_side_angstrom": 13.625, "positions_angstrom": {"As": [[13.518, 0.865, 9.412], [8.657, 11.563, 3.29], [3.699, 9.878, 0.578], [6.306, 12.276, 12.318], [11.106, 12.257, 6.979], [13.418, 6.404, 11.233], [6.354, 0.675, 4.238], [10.548, 1.582, 4.493], [1.708, 3.151, 1.663], [11.288, 6.816, 2.818], [5.071, 1.231, 9.965], [12.307, 11.917, 4.823], [12.524, 2.345, 7.702], [1.568, 7.659, 8.267], [10.094, 2.859, 1.621], [3.498, 7.218, 9.787], [2.397, 3.721, 11.568], [0.051, 8.545, 10.013], [12.426, 1.95, 1.986], [8.384, 6.015, 0.37], [12.96, 5.684, 1.389], [2.834, 10.577, 11.912], [1.181, 7.139, 2.244], [5.687, 11.303, 0.901], [6.423, 4.398, 11.962], [5.492, 3.901, 0.586]], "Ge": [[10.756, 9.046, 1.758], [4.593, 3.552, 10.537], [2.761, 11.896, 9.243], [8.227, 2.047, 5.046]], "Si": [[5.19, 1.566, 0.59], [5.115, 10.644, 11.115], [12.516, 7.254, 13.253], [4.638, 0.331, 12.218], [10.583, 13.012, 3.58], [11.923, 5.892, 8.081], [3.2, 4.168, 0.126], [10.773, 0.962, 6.794], [2.134, 6.071, 11.445], [9.681, 5.132, 2.192], [8.699, 6.024, 6.118], [7.093, 9.509, 0.279], [12.97, 12.332, 8.468]], "Te": [[0.517, 2.546, 5.674], [0.655, 0.093, 4.424], [7.297, 0.72, 1.779], [4.28, 11.013, 4.152], [8.212, 5.752, 8.558], [4.61, 6.67, 4.703], [3.444, 1.338, 2.401], [11.525, 8.339, 8.542], [10.232, 9.699, 4.27], [2.986, 0.886, 8.434], [7.298, 7.758, 2.049], [7.773, 4.603, 4.091], [0.748, 5.125, 8.154], [7.412, 12.23, 5.513], [9.386, 10.586, 0.102], [10.131, 7.183, 12.396], [2.123, 5.45, 3.966], [11.47, 13.27, 1.216], [6.281, 8.462, 11.74], [13.055, 9.575, 0.452], [8.517, 1.802, 7.609], [10.444, 4.41, 9.475], [3.503, 8.933, 5.764], [3.011, 6.723, 0.221], [7.927, 2.246, 11.752], [12.147, 11.433, 10.706], [2.3, 13.057, 12.556], [7.311, 8.046, 5.944], [5.193, 10.916, 8.652], [1.136, 10.981, 7.32], [2.168, 11.031, 2.386], [11.127, 5.349, 5.743], [4.32, 5.082, 8.443], [0.093, 2.253, 13.344], [10.976, 0.314, 10.358], [10.275, 3.36, 12.729]]}}, "run_times": ["a learned potential's quench at 0.5 K/ps in LAMMPS, 4 melts to a run, 4 runs (400 atoms): 4,919 to 5,106 s each on 4 vCPUs (AMD EPYC).", "a learned potential's quench of 6 small cells in LAMMPS (80 atoms): 270 s on 4 vCPUs (Intel Xeon).", "r²SCAN-D3 relaxation, 6 runs (78 to 80 atoms): 115 to 344 s each on 16 vCPUs (AMD EPYC, Intel Xeon).", "r²SCAN-D3 single point, 6 runs (78 to 80 atoms): 9 to 27 s each on 16 vCPUs (AMD EPYC, Intel Xeon).", "HSE06 single point, 6 runs (78 to 80 atoms): 26 to 107 s each on 16 vCPUs (AMD EPYC, Intel Xeon)."]}